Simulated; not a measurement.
{"material": "amorphous Si₇₆Al₂₄ oxide", "family": "silicate, aluminate and oxynitride glasses", "design": {"Al": 24, "Mg": 0, "Sr": 0, "La": 0, "Y": 0, "Sc": 0, "Ta": 0, "Ti": 0, "nitrogen": 0}, "nominal_atomic_percent": {"Si": 26.39, "Al": 8.33, "O": 65.28}, "method": "One small cell of this glass, which a learned potential quenched from the melt. r²SCAN in the DFT code relaxed the atoms without spin, in a cell whose volume the potential had set, and HSE06 was run on the result. A gap lies between a cell's highest filled and lowest empty levels at Γ, so tail and defect states count. The formation energy is from the elements' crystals and O₂ and N₂ molecules, with no correction. The quench is many orders of magnitude faster than any real melt's, and the glass has no hydrogen or pores, so a deposited film may be denser or lighter. This composition may crystallise or unmix when it is really melted.", "check_against_measurements": "None of these values has been checked against measurements.", "atoms_in_the_cell": {"Al": 6, "O": 51, "Si": 21}, "shows_crystalline_order": false, "formation_energy_ev_per_atom": -2.923, "r2scan_gap_ev": 5.083, "hse06_gap_ev": 6.197, "relaxation": {"converged": true, "steps": 7, "energy_change_ev": -0.105, "largest_force_left_ev_per_angstrom": 0.011}, "structure_from_the_learned_potential": {"cubic_cell_side_angstrom": 10.491, "positions_angstrom": {"Al": [[5.686, 3.371, 2.765], [4.575, 7.567, 8.791], [5.155, 4.354, 8.231], [0.295, 2.435, 7.751], [1.48, 9.309, 5.118], [10.378, 6.351, 2.27]], "O": [[1.168, 8.857, 6.696], [5.939, 10.114, 3.835], [2.312, 3.442, 0.221], [1.874, 2.324, 8.424], [6.597, 4.158, 9.814], [4.575, 7.555, 0.029], [1.606, 2.383, 3.075], [9.829, 3.503, 3.671], [9.354, 1.745, 8.344], [2.823, 8.597, 4.391], [7.621, 10.247, 7.821], [1.095, 6.914, 3.37], [2.416, 6.117, 0.4], [0.361, 4.936, 9.662], [3.083, 6.041, 4.949], [6.003, 2.469, 1.309], [6.56, 4.819, 2.854], [6.028, 2.325, 4.457], [3.618, 6.961, 2.5], [8.453, 6.069, 9.273], [5.312, 4.673, 5.19], [6.102, 3.302, 7.199], [8.791, 0.296, 10.338], [2.987, 0.861, 10.375], [5.352, 8.95, 8.147], [10.423, 3.073, 6.224], [10.217, 6.967, 0.646], [0.23, 7.32, 8.545], [7.959, 3.793, 5.426], [0.685, 4.654, 1.802], [6.917, 6.396, 0.866], [3.978, 3.368, 2.83], [3.774, 4.827, 7.297], [6.564, 8.58, 5.887], [9.061, 0.332, 2.432], [2.911, 3.441, 5.216], [2.926, 7.483, 8.215], [1.548, 9.552, 9.121], [10.092, 2.363, 1.238], [8.419, 9.276, 4.325], [5.753, 6.084, 8.754], [8.788, 6.189, 2.815], [0.696, 0.067, 0.894], [8.85, 1.37, 4.868], [0.37, 10.275, 4.309], [3.722, 1.133, 4.278], [6.81, 1.606, 9.394], [5.493, 0.434, 6.286], [6.638, 7.539, 3.33], [2.559, 8.834, 0.969], [4.482, 2.902, 9.444]], "Si": [[8.165, 0.836, 8.926], [6.267, 9.674, 7.074], [6.976, 5.78, 9.884], [1.525, 8.248, 8.129], [9.322, 0.066, 4.005], [3.731, 4.779, 5.693], [9.299, 2.925, 5.097], [3.033, 2.581, 3.838], [1.506, 4.812, 0.323], [6.002, 2.671, 10.238], [3.316, 7.382, 0.969], [6.398, 3.541, 5.654], [5.261, 0.807, 4.72], [2.879, 2.327, 9.683], [7.224, 6.225, 2.501], [0.321, 3.143, 2.469], [1.979, 10.053, 0.087], [2.654, 7.104, 3.802], [9.755, 0.752, 1.055], [6.865, 8.812, 4.3], [10.025, 6.393, 9.657]]}}, "structure_relaxed_by_dft": {"cubic_cell_side_angstrom": 10.491, "positions_angstrom": {"Al": [[5.659, 3.381, 2.761], [4.589, 7.6, 8.799], [5.194, 4.374, 8.226], [0.272, 2.51, 7.749], [1.415, 9.19, 5.085], [10.37, 6.381, 2.296]], "O": [[1.125, 8.825, 6.69], [5.946, 10.116, 3.841], [2.334, 3.446, 0.234], [1.848, 2.348, 8.421], [6.517, 4.169, 9.805], [4.597, 7.531, 0.039], [1.599, 2.385, 3.123], [9.783, 3.45, 3.629], [9.318, 1.851, 8.346], [2.841, 8.576, 4.421], [7.654, 10.296, 7.81], [1.1, 6.965, 3.375], [2.409, 6.125, 0.399], [0.37, 4.899, 9.668], [3.068, 6.015, 4.932], [5.962, 2.462, 1.309], [6.565, 4.811, 2.831], [6.015, 2.323, 4.452], [3.634, 6.954, 2.497], [8.466, 6.003, 9.262], [5.314, 4.67, 5.177], [6.119, 3.312, 7.19], [8.829, 0.326, 10.316], [2.943, 0.853, 10.358], [5.398, 8.977, 8.166], [10.445, 3.078, 6.178], [10.202, 6.929, 0.651], [0.241, 7.277, 8.553], [7.96, 3.774, 5.409], [0.705, 4.663, 1.829], [6.971, 6.394, 0.865], [3.956, 3.401, 2.86], [3.802, 4.855, 7.305], [6.601, 8.607, 5.885], [9.051, 0.43, 2.439], [2.926, 3.418, 5.26], [2.938, 7.54, 8.245], [1.474, 9.552, 9.126], [10.165, 2.371, 1.194], [8.428, 9.239, 4.238], [5.783, 6.12, 8.735], [8.786, 6.203, 2.871], [0.691, 0.022, 0.953], [8.856, 1.332, 4.903], [0.367, 10.232, 4.282], [3.73, 1.13, 4.281], [6.804, 1.606, 9.416], [5.51, 0.442, 6.288], [6.597, 7.52, 3.345], [2.563, 8.813, 0.943], [4.463, 2.873, 9.424]], "Si": [[8.173, 0.879, 8.924], [6.297, 9.692, 7.08], [6.98, 5.785, 9.878], [1.502, 8.246, 8.136], [9.321, 0.059, 3.989], [3.739, 4.774, 5.696], [9.287, 2.898, 5.076], [3.038, 2.584, 3.867], [1.511, 4.814, 0.338], [5.973, 2.667, 10.244], [3.333, 7.378, 0.966], [6.389, 3.541, 5.64], [5.265, 0.798, 4.727], [2.856, 2.319, 9.68], [7.229, 6.232, 2.511], [0.336, 3.142, 2.462], [1.951, 10.031, 0.088], [2.672, 7.102, 3.796], [9.777, 0.77, 1.054], [6.868, 8.809, 4.29], [10.026, 6.355, 9.658]]}}, "run_times": ["a learned potential's quench at 7 K/ps in LAMMPS, 4 melts to a run, 4 runs (398 to 403 atoms): 3,784 to 4,998 s each on 4 vCPUs (AMD EPYC).", "a learned potential's quench of 6 small cells in LAMMPS (78 atoms): 248 s on 4 vCPUs (AMD EPYC).", "r²SCAN relaxation, 6 runs (78 to 83 atoms): 22 to 67 s each on 16 vCPUs (AMD EPYC, Intel Xeon).", "r²SCAN single point, 6 runs (78 to 83 atoms): 5 to 18 s each on 16 vCPUs (AMD EPYC, Intel Xeon).", "HSE06 single point, 6 runs (78 to 83 atoms): 11 to 22 s each on 16 vCPUs (AMD EPYC, Intel Xeon)."]}